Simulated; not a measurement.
{"property": "wetting of a surface by a metal: the energies of its first pseudomorphic layers", "metal": "Cu", "substrate": "bare MgO(100)", "series": ["Whole layers on bare MgO(100), by the metal", "Whole layers of Cu, by the substrate"], "slab": "The slab was cut from the bulk crystal, with 3 planes, of which the lowest is held. Its back is bare and relaxed. Its cell has 6 atoms.", "method": "Plane-wave PAW DFT, with a dipole correction, a 16×16 k-mesh shifted off Γ and 0.15 eV of Gaussian smearing, from which the energies are extrapolated to none. r²SCAN+rVV10 (cutoff 570 eV) chose the structures. PBEsol (510 eV) and rev-vdW-DF2 (510 eV) relaxed those again wherever they give a value, with no wider search. All are on r²SCAN+rVV10's lattice. In the DFT code each final energy had a search for lower electronic states with collinear spins, which doesn't try every magnetic order. There is no spin–orbit, zero-point or thermal term, and no vibrations were calculated. The free atom is in each method's lowest state, which needn't be the real atom's.", "search": "Each layer has one atom in the face's smallest cell. It was relaxed from several symmetric places on each of the lowest stacks so far. Each method then relaxed the best again from a shifted start with no symmetry, while the other places may be saddles. The face's smallest cell allows nothing with a longer period, such as a slightly denser or looser layer, a dislocation, a ripple, or an alloy or antiferromagnetic order within a layer, any of which could lie lower. The clean face is unreconstructed too, which favours wetting where the real one reconstructs.", "definitions": "A layer's energy is the best stack's with it less the best without it, for each atom, over the unstrained bulk metal. If the first is negative, a whole layer is lower than large islands on this bare surface, so the metal wets it in equilibrium. If it's positive, this pseudomorphic layer alone doesn't wet.", "known_errors": "This method missed our own mark against measurements. In r²SCAN+rVV10 the first layer's sign gave the observed growth in 29 of 35 pairs, and wrongly said 'wets' in 1 and 'does not wet' in 5, while guessing that metals alone are wetted gets 29. Most of the latter misses are cobalt's. Real growth needn't be in equilibrium, and no nitride or carbide was among those pairs. On twelve of their own faces, metals' layers, which should be zero, were within 0.04 eV of it (about 1% of their cohesive energies). The smallest cell can hold a layer that isn't stable. ", "layers'_energies_over_the_bulk_metal_eV": {"layer 1": {"r²SCAN+rVV10": 1.81, "PBEsol": 1.77, "rev-vdW-DF2": 1.56}, "layer 2": {"r²SCAN+rVV10": -0.36, "PBEsol": -0.35, "rev-vdW-DF2": -0.26}, "layer 3": {"r²SCAN+rVV10": 0.2, "PBEsol": 0.18, "rev-vdW-DF2": 0.14}}, "agreement_on_the_sign": {"layer 1": "all 3 methods agree", "layer 2": "all 3 methods agree", "layer 3": "all 3 methods agree"}, "first_layer's_change_of_the_surface_energy_J_per_m2": {"r²SCAN+rVV10": 3.29, "PBEsol": 3.22, "rev-vdW-DF2": 2.84}, "first_layer's_binding_against_free_atoms_eV": {"r²SCAN+rVV10": 2.33, "PBEsol": 2.31, "rev-vdW-DF2": 2.04}, "free_atom's_unpaired_electrons": {"r²SCAN+rVV10": 1.0, "PBEsol": 1.0, "rev-vdW-DF2": 1.0}, "bulk_metal_cohesive_energy_eV": {"r²SCAN+rVV10": 4.14, "PBEsol": 4.08, "rev-vdW-DF2": 3.6}, "in_r²SCAN+rVV10": {"surface_cell_ang": [[2.966, 0.0], [0.0, 2.966]], "bulk_metal": "fcc, with a = 3.561 Å", "principal_strains_of_the_layers_percent": {"against its own fcc (100)": [17.8, 17.8], "against bcc (100) at the same volume per atom": [5.0, 5.0]}, "clean_slab": {"highest_filled_and_lowest_empty_level_on_the_mesh_from_the_vacuum_eV": [-5.48, -1.31]}, "with 1 layer": {"neighbours_beneath_from_the_first_layer_up": ["1 O at 2.18 Å, and straight above O at a depth of 2.18 Å"], "top_layer's_other_places_over_this_one_eV": {"2 O at 2.96 Å and 2 Mg at 2.96 Å": 0.28, "1 Mg at 3.05 Å, and straight above Mg at a depth of 3.05 Å": 0.4}, "bader_charges_from_the_first_layer_up_e": [-0.07], "Hirshfeld_moments_from_the_first_layer_up_muB": [0.0], "top_layer's_d_band_centre_within_-10_to_8_eV_of_the_Fermi_level_eV": -1.67, "work_function_eV": 5.15, "atoms_ang": ["O 0.000 0.000 2.000", "Mg 1.483 1.483 2.040", "Mg 0.000 0.000 4.113", "O 1.483 1.483 4.128", "Mg 1.483 1.483 6.252", "O 0.000 0.000 6.208", "Cu 0.000 0.000 8.386"]}, "with 2 layers": {"neighbours_beneath_from_the_first_layer_up": ["1 O at 2.09 Å, and straight above O at a depth of 2.09 Å", "4 Cu at 2.38 Å, and straight above Mg at a depth of 3.15 Å"], "bader_charges_from_the_first_layer_up_e": [-0.02, -0.06], "Hirshfeld_moments_from_the_first_layer_up_muB": [0.0, 0.0], "top_layer's_d_band_centre_within_-10_to_8_eV_of_the_Fermi_level_eV": -2.46, "work_function_eV": 3.77, "atoms_ang": ["O 0.000 0.000 2.000", "Mg 1.483 1.483 2.040", "Mg 0.000 0.000 4.112", "O 1.483 1.483 4.129", "Mg 1.483 1.483 6.257", "O 0.000 0.000 6.194", "Cu 0.000 0.000 8.287", "Cu 1.483 1.483 9.407"]}, "with 3 layers": {"neighbours_beneath_from_the_first_layer_up": ["1 O at 2.13 Å, and straight above O at a depth of 2.13 Å", "4 Cu at 2.46 Å, and straight above Mg at a depth of 3.37 Å", "4 Cu at 2.44 Å and 1 Cu at 2.54 Å, and straight above Cu at a depth of 2.54 Å"], "bader_charges_from_the_first_layer_up_e": [0.0, -0.08, 0.01], "Hirshfeld_moments_from_the_first_layer_up_muB": [0.0, 0.0, 0.0], "top_layer's_d_band_centre_within_-10_to_8_eV_of_the_Fermi_level_eV": -2.21, "work_function_eV": 4.69, "atoms_ang": ["O 0.000 0.000 2.000", "Mg 1.483 1.483 2.040", "Mg 0.000 0.000 4.113", "O 1.483 1.483 4.128", "Mg 1.483 1.483 6.254", "O 0.000 0.000 6.202", "Cu 0.000 0.000 8.334", "Cu 1.483 1.483 9.622", "Cu 2.966 2.966 10.872"]}}, "run_times": ["r²SCAN+rVV10 relaxation of a clean slab (6 atoms): 30 s on 16 vCPUs (AMD EPYC).", "r²SCAN+rVV10 relaxation of whole layers, with the search for lower states, in the DFT code, 9 runs (7 to 9 atoms): 39 to 105 s each on 8 vCPUs (AMD EPYC).", "r²SCAN+rVV10 relaxation of whole layers from a shifted start, with no symmetry, in the DFT code, 7 runs (7 to 9 atoms): 23 to 49 s each on 8 vCPUs (AMD EPYC).", "PBEsol relaxation of a clean slab (6 atoms): 5 s on 16 vCPUs (AMD EPYC).", "PBEsol relaxation of whole layers, with the search for lower states, in the DFT code, 3 runs (7 to 9 atoms): 23 to 32 s each on 8 vCPUs (AMD EPYC).", "PBEsol relaxation of whole layers from a shifted start, with no symmetry, in the DFT code, 3 runs (7 to 9 atoms): 21 to 30 s each on 8 vCPUs (AMD EPYC).", "rev-vdW-DF2 relaxation of a clean slab (6 atoms): 7 s on 16 vCPUs (AMD EPYC).", "rev-vdW-DF2 relaxation of whole layers, with the search for lower states, in the DFT code, 3 runs (7 to 9 atoms): 27 to 37 s each on 8 vCPUs (AMD EPYC).", "rev-vdW-DF2 relaxation of whole layers from a shifted start, with no symmetry, in the DFT code, 3 runs (7 to 9 atoms): 21 to 23 s each on 8 vCPUs (AMD EPYC).", "r²SCAN+rVV10 single point of a clean slab, with the search for lower states, in the DFT code (6 atoms): 23 s on 16 vCPUs (AMD EPYC).", "r²SCAN+rVV10 states of a free atom in the DFT code (1 atoms): 40 s on 8 vCPUs (AMD EPYC).", "r²SCAN+rVV10 relaxation of a bulk metal in the DFT code (1 atoms): 10 s on 8 vCPUs (AMD EPYC).", "PBEsol single point of a clean slab, with the search for lower states, in the DFT code (6 atoms): 16 s on 16 vCPUs (AMD EPYC).", "PBEsol states of a free atom in the DFT code (1 atoms): 11 s on 8 vCPUs (AMD EPYC).", "PBEsol relaxation of a bulk metal in the DFT code (1 atoms): 8 s on 8 vCPUs (AMD EPYC).", "rev-vdW-DF2 single point of a clean slab, with the search for lower states, in the DFT code (6 atoms): 17 s on 16 vCPUs (AMD EPYC).", "rev-vdW-DF2 states of a free atom in the DFT code (1 atoms): 20 s on 8 vCPUs (AMD EPYC).", "rev-vdW-DF2 relaxation of a bulk metal in the DFT code (1 atoms): 8 s on 8 vCPUs (AMD EPYC)."]}